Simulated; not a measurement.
{"material": "amorphous Ge₁₈Sb₉Se₇₃", "family": "chalcogenide glasses", "design": {"Ge": 18, "As": 0, "Sb": 9, "Si": 0, "Ga": 0, "chalcogens": {"Se": 100}}, "nominal_atomic_percent": {"Ge": 18, "Sb": 9, "Se": 73.0}, "method": "One small cell of this glass, which a learned potential quenched from the melt. r²SCAN-D3 in the DFT code relaxed the atoms without spin, in a cell whose volume the potential had set, and HSE06 was run on the result. A gap lies between a cell's highest filled and lowest empty levels at Γ. The gap without tail states leaves about four orbitals per hundred atoms out of each band. The formation energy is from the elements' crystals, with no correction. The quench is many orders of magnitude faster than any real melt's, and the glass has no hydrogen or pores, so a deposited film may be denser or lighter. This composition may crystallise or unmix when it is really melted. In tests r²SCAN-D3 lowered the potential's resting cells by 20 to 75 meV/atom, so the potential's structures are approximate.", "check_against_measurements": "None of these values has been checked against measurements.", "atoms_in_the_cell": {"Ge": 14, "Sb": 8, "Se": 59}, "shows_crystalline_order": false, "formation_energy_ev_per_atom": -0.118, "relaxation": {"converged": true, "steps": 28, "energy_change_ev": -2.401, "largest_force_left_ev_per_angstrom": 0.053}, "structure_from_the_learned_potential": {"cubic_cell_side_angstrom": 13.72, "positions_angstrom": {"Ge": [[12.38, 0.258, 3.414], [6.262, 13.496, 9.589], [10.967, 4.888, 10.718], [12.104, 6.622, 13.623], [7.203, 8.304, 11.273], [1.676, 0.507, 1.812], [6.774, 3.795, 1.203], [10.132, 5.847, 7.254], [3.792, 7.894, 9.659], [10.096, 9.491, 13.008], [2.699, 8.505, 3.769], [1.283, 8.861, 7.091], [4.939, 10.7, 11.563], [4.079, 11.677, 2.719]], "Sb": [[8.798, 1.415, 3.184], [4.316, 6.103, 1.542], [1.059, 4.133, 1.447], [5.879, 11.943, 5.602], [2.688, 4.413, 10.43], [11.291, 1.929, 12.213], [8.5, 0.798, 7.384], [2.653, 0.517, 10.414]], "Se": [[2.335, 6.205, 3.548], [7.166, 1.984, 13.414], [3.02, 7.301, 7.471], [6.423, 11.454, 3.079], [9.117, 10.945, 0.901], [3.739, 13.355, 1.043], [3.394, 12.296, 4.896], [7.94, 12.21, 8.478], [9.619, 6.389, 9.498], [11.075, 3.13, 5.486], [12.252, 9.823, 9.239], [11.139, 12.377, 11.022], [10.897, 0.915, 1.692], [6.682, 5.922, 6.841], [8.678, 3.957, 2.572], [1.766, 10.985, 8.032], [5.946, 12.84, 11.855], [12.439, 10.007, 12.869], [0.187, 12.478, 2.385], [9.782, 7.227, 13.611], [13.33, 8.49, 0.716], [12.186, 4.817, 6.712], [8.965, 10.008, 11.002], [4.715, 3.628, 2.346], [9.536, 11.842, 4.298], [13.435, 2.196, 4.377], [13.049, 7.916, 8.093], [1.237, 1.736, 8.56], [6.519, 0.772, 5.629], [2.702, 3.435, 7.971], [9.448, 0.126, 11.808], [7.158, 0.379, 1.397], [9.601, 4.097, 12.468], [11.415, 12.857, 5.3], [4.861, 8.469, 4.818], [0.857, 1.892, 0.051], [6.119, 7.427, 3.16], [2.05, 1.797, 3.792], [11.507, 2.79, 9.748], [7.591, 8.101, 6.763], [4.831, 5.898, 10.37], [2.566, 10.773, 11.714], [8.477, 4.425, 6.344], [4.186, 13.28, 8.508], [2.176, 5.639, 13.41], [0.766, 9.37, 4.823], [13.038, 13.559, 11.77], [10.485, 10.376, 2.715], [12.933, 6.027, 11.473], [6.507, 5.718, 13.65], [3.003, 9.745, 1.772], [4.124, 2.462, 11.318], [5.523, 9.611, 9.455], [13.228, 11.626, 8.084], [2.057, 8.519, 11.19], [5.854, 9.244, 13.152], [7.17, 1.951, 9.296], [12.246, 4.83, 1.443], [9.826, 7.897, 6.081]]}}, "structure_relaxed_by_dft": {"cubic_cell_side_angstrom": 13.72, "positions_angstrom": {"Ge": [[12.322, 0.418, 3.09], [6.28, 13.284, 9.436], [10.858, 4.874, 10.657], [12.206, 6.468, 0.014], [7.264, 8.18, 11.524], [1.687, 0.544, 1.65], [6.768, 4.088, 1.31], [9.876, 5.774, 7.202], [3.897, 7.879, 9.733], [10.41, 9.32, 12.782], [2.491, 8.749, 3.943], [1.069, 9.219, 7.411], [5.096, 10.681, 11.733], [4.042, 11.707, 2.638]], "Sb": [[9.091, 2.083, 3.383], [4.158, 6.02, 1.944], [1.125, 4.127, 1.743], [6.157, 11.689, 5.271], [2.789, 4.333, 10.328], [11.548, 2.144, 11.991], [8.742, 0.466, 7.427], [2.99, 0.434, 10.621]], "Se": [[2.084, 6.434, 3.679], [7.111, 2.076, 0.098], [2.98, 7.823, 7.531], [6.377, 11.281, 2.695], [10.353, 11.156, 0.614], [3.717, 13.32, 0.903], [3.694, 12.424, 4.863], [7.893, 11.899, 8.391], [9.918, 6.657, 9.438], [10.958, 2.753, 5.626], [11.499, 9.457, 8.929], [11.369, 12.314, 11.56], [10.763, 1.219, 1.538], [6.549, 5.821, 5.895], [8.695, 4.507, 2.626], [0.878, 11.263, 8.646], [6.104, 12.821, 11.77], [12.645, 9.23, 11.933], [0.024, 12.605, 2.012], [9.908, 7.198, 13.711], [13.429, 8.494, 0.325], [11.868, 4.766, 6.386], [8.96, 9.995, 11.075], [4.859, 3.685, 2.724], [9.528, 11.804, 3.913], [13.525, 2.097, 4.339], [13.046, 7.794, 8.18], [1.133, 1.711, 9.28], [7.017, 0.482, 5.44], [2.379, 3.264, 8.016], [9.745, 0.302, 11.57], [7.02, 0.966, 2.139], [9.472, 3.865, 12.248], [11.289, 12.983, 4.923], [4.703, 8.545, 4.873], [0.968, 2.124, 0.041], [5.68, 7.947, 2.837], [2.086, 1.475, 3.769], [11.603, 3.001, 9.445], [7.294, 7.858, 6.767], [4.945, 5.793, 9.902], [2.715, 10.73, 11.582], [7.907, 4.373, 7.157], [4.145, 13.156, 8.474], [2.407, 5.653, 0.047], [0.721, 9.78, 5.115], [13.353, 13.413, 11.691], [10.5, 10.051, 2.728], [12.943, 5.51, 11.686], [6.15, 5.985, 0.094], [2.642, 9.929, 1.889], [4.385, 2.494, 11.243], [5.733, 9.471, 9.685], [12.4, 11.331, 7.823], [2.506, 8.394, 11.595], [5.93, 9.313, 13.381], [7.248, 1.697, 9.197], [12.353, 4.921, 1.772], [9.475, 7.73, 5.906]]}}, "run_times": ["a learned potential's quench at 0.5 K/ps in LAMMPS, 4 melts to a run, 4 runs (400 atoms): 6,714 to 7,541 s each on 4 vCPUs (AMD EPYC).", "a learned potential's quench of 6 small cells in LAMMPS (81 atoms): 173 s on 4 vCPUs (Intel Xeon).", "r²SCAN-D3 relaxation, 6 runs (79 to 81 atoms): 174 to 942 s each on 16 vCPUs (AMD EPYC, Intel Xeon).", "r²SCAN-D3 single point, 6 runs (79 to 81 atoms): 16 to 29 s each on 16 vCPUs (AMD EPYC, Intel Xeon).", "HSE06 single point, 6 runs (79 to 81 atoms): 31 to 87 s each on 16 vCPUs (AMD EPYC, Intel Xeon)."]}